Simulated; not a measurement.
{"formula": "LaPd3P", "space_group": "Aea2", "property": "Bader charges", "method": {"name": "r²SCAN, with Bader's analysis of the density", "program": "our DFT code", "known_error": "In our tests on over 100 crystals, our DFT code's and VASP's mean charges of an element differed by 0.01 e in the median, and by about 0.3 e at most, in perchlorates, where our DFT code's match a calculation with all the electrons."}, "notes": ["A Bader charge is not an oxidation state: in a salt it's usually smaller, and in an alloy it also counts how the atoms share the space.", "Our own script averages the atoms' charges, and gives any maximum of the density on a bond between two like atoms of a non-metal or metalloid to those atoms.", "Electrons between the atoms, as in an electride, count as an atom's unless the density has a maximum there."], "values": {"mean_charges_e": {"La": 1.68, "Pd": -0.44, "P": -0.38}, "mean_basin_volumes_Å3": {"La": 20.8, "Pd": 19.3, "P": 14.9}}, "structure": {"cell": {"a": 9.033, "b": 9.138, "c": 9.085}, "sites": [["La", "4a", 0, 0, 0], ["La", "4a", 0, 0, 0.4587], ["Pd", "8b", 0.0518, 0.2261, 0.7161], ["Pd", "8b", 0.2182, 0.448, 0.2269], ["Pd", "8b", 0.2233, 0.2476, 0.9934], ["P", "8b", 0.1914, 0.1884, 0.2545]], "relaxed_in": "r²SCAN", "starting_structure": "a guess, made by putting other elements into another crystal's structure, and relaxing or resizing it with learned potentials"}, "ground_state": {"method": "r²SCAN", "program": "our DFT code", "energy_above_hull_meV_per_atom": 0, "magnetic_order": "none"}, "run_times": {"this_property": ["Our DFT code, r²SCAN single point with Bader charges (20 atoms, 256 k-points): 45 s on 16 vCPUs (AMD EPYC)."]}}